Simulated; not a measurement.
{"formula": "Sr2V2O7", "space_group": "P-1", "property": "orbital make-up of the electronic states", "method": {"name": "r²SCAN, with Löwdin's projections of the states", "program": "our DFT code", "known_error": "In our tests on 61 crystals, our DFT code and VASP agreed within 0.05 eV on a centre and 1 point on a share nine times in ten, but another choice of orbitals often changes a share by 10 to 60% of itself, and typically moves a centre by 0.1 eV, or by 0.3 for an early metal's d and 0.7 for a metal's p."}, "notes": ["Our DFT code projects the states on free atoms' orbitals, made orthogonal by Löwdin's method, and our own script averages over energy, so counts and shares are approximate.", "A shell's centre is the mean energy of the middle 80% of its filled states, over all its element's atoms, and its marks are the means around their 10% and 90% points. Its count includes its share of the bonds, so a formally empty shell has one too.", "What a shell has below the lowest energy that is counted, as in the 2s bands of N, O and F, is left out, so its count can be short.", "Energies are from the valence-band top, and states are counted down to −12 eV. A shell may have gaps between its marks, so its centre is a mean and needn't be a level. Weight in a distant band can pull a mark far out, and the centre too.", "The shares of the highest filled and the lowest empty state are means over any states that are degenerate with them. Those within 0.3 eV can differ, since a flatter band nearby can outweigh that state.", "The rest of the states lies in shells that aren't named, such as most elements' outer s, or in no orbital, as between the atoms. Most metals' empty p shells aren't projected on, so their neighbours' counts and shares take in part of that weight.", "The empty d shell of Sr is projected on for the shares, and not for the counts.", "The d shell of Sr is wide enough to take in part of the neighbours' states, so its weight in the filled states can be too high.", "The remaining notes are on the crystal's structure and ground state.", "A crystal with this formula and space group has been made, but this one began from another, predicted structure, and needn't have the same arrangement of atoms.", "In our tests on thirteen oxides of pentavalent V, the gap in r²SCAN was from 13% narrower than the measured one to 30% wider, and more often wider."], "caution": "The crystal's structure or ground state is in some doubt; see the notes after the results.", "structure": {"cell": {"a": 6.844, "b": 7.13, "c": 7.233, "alpha": 88.55, "beta": 63.9, "gamma": 84.57}, "sites": [["Sr", "2i", 0.2142, 0.4235, 0.2256], ["Sr", "2i", 0.2486, 0.8496, 0.8225], ["V", "2i", 0.2193, 0.9405, 0.3467], ["V", "2i", 0.3191, 0.3382, 0.7292], ["O", "2i", 0.0319, 0.9031, 0.6233], ["O", "2i", 0.1496, 0.212, 0.9305], ["O", "2i", 0.1827, 0.4378, 0.599], ["O", "2i", 0.2351, 0.7798, 0.1798], ["O", "2i", 0.3848, 0.1087, 0.2311], ["O", "2i", 0.3891, 0.5122, 0.8412], ["O", "2i", 0.448, 0.8088, 0.4254]], "relaxed_in": "r²SCAN", "starting_structure": "a guess, made by putting other elements into another crystal's structure, and relaxing or resizing it with learned potentials"}, "values": {"filled_shells": {"V 3d": {"electrons_per_atom": 2.9, "centre_eV": -2.93, "lower_mark_eV": -3.7, "upper_mark_eV": -1.8}, "O 2p": {"electrons_per_atom": 4.9, "centre_eV": -1.79, "lower_mark_eV": -3.4, "upper_mark_eV": -0.4}}, "shares_within_0.3_eV_of_the_valence_band_top_percent": {"O 2p": 96, "Sr 4d": 1, "V 3d": 1, "the rest": 1}, "shares_within_0.3_eV_of_the_conduction_band_bottom_percent": {"V 3d": 77, "O 2p": 19, "Sr 4d": 2, "the rest": 3}, "shares_of_the_highest_filled_state_percent": {"O 2p": 97, "V 3d": 1, "Sr 4d": 1, "the rest": 1}, "shares_of_the_lowest_empty_state_percent": {"V 3d": 83, "O 2p": 14, "Sr 4d": 2, "the rest": 2}}, "ground_state": {"method": "r²SCAN", "program": "our DFT code", "energy_above_hull_meV_per_atom": 14, "magnetic_order": "none"}, "notes_on_the_results": {"notes": ["The remaining notes are on the crystal's structure and ground state.", "The crystal lies 14 meV per atom above another structure of this formula, in space group P4_1."]}, "run_times": {"this_property": ["Our DFT code, r²SCAN single point with density of states, 2 runs (22 atoms, 4×4×4 k-mesh, 648-point k-mesh for the density of states): 55 to 59 s each on 16 vCPUs (AMD EPYC).", "Of these, the runs added for the analysis of the shells (methods run: r²SCAN) used 15 vCPU-minutes.", "Of these, the runs added for the analysis of the band edges (methods run: r²SCAN) used 16 vCPU-minutes.", "A calculation may also rest on runs that weren't added for it."]}}